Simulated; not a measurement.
{"formula": "RbKH2Br4", "space_group": "I422", "property": "Bader charges", "method": {"name": "r²SCAN+rVV10, with Bader's analysis of the density", "program": "our DFT code", "known_error": "In our tests on over 100 crystals, our DFT code's and VASP's mean charges of an element differed by 0.01 e in the median, and by about 0.3 e at most, in perchlorates, where our DFT code's match a calculation with all the electrons."}, "notes": ["A Bader charge is not an oxidation state: in a salt it's usually smaller, and in an alloy it also counts how the atoms share the space.", "Our own script averages the atoms' charges, and gives any maximum of the density on a bond between two like atoms of a non-metal or metalloid to those atoms.", "The remaining notes are on the crystal's structure and ground state.", "The gap of a halide in r²SCAN+rVV10 is typically 25 to 35% too narrow, by our tests."], "structure": {"cell": {"a": 7.39, "c": 8.214}, "sites": [["Rb", "2a", 0, 0, 0], ["K", "2b", 0, 0, 0.5], ["H", "4d", 0, 0.5, 0.25], ["Br", "8j", 0.1628, 0.6628, 0.25]], "relaxed_in": "r²SCAN+rVV10", "starting_structure": "a guess, made by putting other elements into another crystal's structure, and relaxing or resizing it with learned potentials"}, "values": {"mean_charges_e": {"Rb": 0.84, "K": 0.86, "H": 0.29, "Br": -0.57}, "mean_basin_volumes_Å3": {"Rb": 27.1, "K": 22.4, "H": 3.9, "Br": 41.7}}, "ground_state": {"method": "r²SCAN+rVV10", "program": "our DFT code", "energy_above_hull_meV_per_atom": 3, "magnetic_order": "none"}, "run_times": {"this_property": ["Our DFT code, r²SCAN+rVV10 single point with Bader charges (8 atoms, 192 k-points): 10 s on 4 vCPUs (AMD EPYC)."]}}